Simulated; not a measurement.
{"formula": "V12Si3As", "space_group": "Pmmm", "property": "magnetic ground state among collinear orders", "method": {"name": "r²SCAN", "program": "dft", "known_error": "On metals of V to Ni other than oxides and halides in our tests, it told rightly whether a magnet has a net moment or is an antiferromagnet in 82 of 96, made strong magnets' net moments 14% too large on average, and gave moments to 13 of 22 that have no magnetic order. Its competing phases and elements may have used any of our builds. Put on one zero, their energies agreed within 0.13 meV per atom in nine of ten, but about one magnetic run in fifty ended in another state."}, "notes": ["The moments are spins alone, and a site's is that within a sphere whose radius is about 0.4 of its atom's shortest bond.", "A label such as V1 counts that element's sites, in the structure's order.", "Moments that are too large can reverse the polarisation's sign, as they do in iron.", "In our tests r²SCAN made most magnetic metals' net moments too large, a few by over half. A weak moment can be several times too large, and even a large one may not be real."], "caution": "Some of these results are doubtful; see the notes after them.", "values": {"magnetic_order": "ferromagnetic", "kind_of_order_is_decided_in_this_method": false, "net_moment_μB_per_formula_unit": 1.61, "magnetisation_T": 0.091, "site_moments_μB": {"V1": 0.13, "V2": 0.08, "V3": 0.12, "V4": 0.07, "V5": 0.1}, "spin_polarisation_at_fermi_level_percent": -25, "list_of_orders": [{"order": "parallel spins", "energy_meV_per_magnetic_atom": 0}, {"order": "no moments", "energy_meV_per_magnetic_atom": 1.5}]}, "structure": {"cell": {"a": 4.688, "b": 4.688, "c": 9.36}, "sites": [["V", "2i", 0.251, 0, 0], ["V", "2j", 0.2433, 0, 0.5], ["V", "2r", 0, 0.5, 0.1254], ["V", "2r", 0, 0.5, 0.372], ["V", "4v", 0.5, 0.2462, 0.2473], ["Si", "1f", 0.5, 0.5, 0], ["Si", "2q", 0, 0, 0.2498], ["As", "1h", 0.5, 0.5, 0.5]], "relaxed_in": "r²SCAN", "starting_structure": "a guess, made by putting other elements into another crystal's structure, and relaxing or resizing it with learned potentials"}, "ground_state": {"method": "r²SCAN", "program": "dft", "energy_above_hull_meV_per_atom": 1}, "notes_on_the_results": {"notes": ["By their coarse meshes of k-points, the list's energies can be several meV off.", "The polarisation is averaged over about 0.1 eV, and is negative since it favours the minority spin.", "The magnetic order is undecided, since the lowest states are too close to rank with confidence. One of them has no moments, and the values are for another. DFT often gives a metal weak moments that the real one lacks, so this one's may not be real.", "This is the lowest state found from 11 collinear starts. The list's distances and energies, per V, are from rougher runs with fewer k-points, on the structure relaxed from parallel spins. With the two compared states relaxed and with the full k-points, the best other state lies 0.9 meV per V higher."]}}